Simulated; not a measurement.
{"material": "P6₃/mmc Ru(0001) on P6₃/mmc CaIn₂P₂(0001)", "family": "metals on semiconductors and insulators", "design": {"substrate": "CaIn2P2", "film": "Ru", "fit": 1}, "method": "One abrupt interface between two stoichiometric slabs in vacuum, at 0 K, with the film strained to the substrate. Each crystal was relaxed beforehand in r²SCAN+rVV10 in VASP. The learned potential PET-MAD ranked its faces and endings, and with D3 chose the arrangement, and but for a ferromagnet set the film's thinning and inner displacements and each slab's far face, which DFT holds as they are. r²SCAN+rVV10 in our DFT code (PAW, 480 eV, dipole correction) relaxed up to 6 Å on each side of the interface, and the same atoms of each slab alone, for up to three pairs of endings. The values are those of the pair with the highest work of separation less what its two cuts cost in the potential. Band edges are those of the unstrained bulk crystals in HSE06, plus any spin–orbit shift from r²SCAN in VASP, lined up by the atoms' potentials in each slab's middle, and followed to the interface along any field there.", "check_against_measurements": {"summary": "The barriers were compared with published measurements on 249 pairs, whatever face was measured and with a pair's two barriers related by its measured gap, and were 0.45 eV off for electrons and 0.53 for holes (root mean square), with the largest misses on wide gaps. Their differences between two substrates under one metal beat predicting none, though for electrons only narrowly without the gaps of over 5 eV, but those between two metals on one substrate didn't: they were 0.44 eV off against 0.38, though 70% of those measured at 0.2 eV or more had the right sign. The works were compared with those of 62 pairs, mostly from liquid drops on ceramics or glass and then raised by 28% (the median by which the solid metals' calculated surface energies exceed their liquids' measured surface tensions), and were 0.76 J/m² too high on average, most of all on nitrides, SiC and diamond, and their differences were worse than predicting none (1.04 against 0.54 J/m²). The dipole is unchecked. Where two metals' barriers were calculated to differ by 0.65 eV or more, the measured difference was typically a third of that, so a ranking of metals is the calculation's, and may not hold in real contacts. The 25 electron barriers that were calculated at 0.6 eV or less, with 1.5 eV or more for holes, were 0.5 eV too low on average. About a fifth of the library was added after this comparison: most of its magnets, ordered alloys and semimetals, every crystal of over 24 atoms, and those with Pr, Nd or a noble gas. Eleven electron barriers with those metals, seven of them Cr's, were then 0.77 eV off, or 0.43 without Cr on BN, which was 2.2 eV too low. Three more were stopped unfinished.", "properties": {"electron barrier": {"bar": "missed, with an error in a change of substrate of 0.63 eV, against a bar of 0.40 and 1.31 for predicting no change", "least_change_taken_as_resolved": "0.65 eV"}, "hole barrier": {"bar": "missed, with an error in a change of substrate of 0.80 eV, against a bar of 0.40 and 1.71 for predicting no change", "least_change_taken_as_resolved": "0.8 eV"}}, "failed": {"a barrier's change between two metals on one substrate": "an error of 0.44 eV, against a bar of 0.40 and 0.38 for predicting no change", "work of separation": "an error in a change of 1.04 J/m², against a bar of 0.45 and 0.54 for predicting no change"}}, "known_limit": "Against measurements of liquid metals on crystals with a gap, this method's works of separation did worse than predicting no change. They are those of ideal, clean faces, and can be many times the measured ones, above all on diamond, SiC and nitrides.", "warnings": ["Nothing tests whether the two crystals would react, or whether this interface could be grown. Other faces, endings or oxygen contents can give very different values."], "caution": "Some of these results are doubtful; see the notes after them.", "substrate": {"formula": "CaIn2P2", "space_group": "P6_3/mmc", "lattice_lengths_A": [4.036, 4.036, 17.422], "face": "(0001)", "cells_in_the_ending": 1, "outer_planes_before_relaxing": "In, P at 1.2 Å, Ca at 3.0 Å", "hse06_gap_eV": 1.14, "spin_orbit_coupling_included": true, "bare_ionisation_energy_eV": 4.52, "bare_electron_affinity_eV": 3.38}, "film": {"formula": "Ru", "space_group": "P6_3/mmc", "lattice_lengths_A": [2.699, 2.699, 4.267], "face": "(0001)", "cells_in_the_ending": 1, "outer_planes_before_relaxing": "Ru, Ru at 2.1 Å", "bare_work_function_eV": 5.16}, "fit": "9 cells of Ru(0001) on 4 of CaIn₂P₂(0001), with [1-210] along [11-20], in 56.4 Å² and 114 atoms; the film is strained by −0.3% and −0.3% in the plane and +0.3% along its normal", "values": {"electron_barrier_eV": 1.28, "hole_barrier_eV": -0.13, "work_of_separation_J_per_m2": 2.71, "shortest_distance_across_A": 2.62, "interface_dipole_eV": 0.51}, "standard_errors": {"electron_barrier_eV": 0.2, "hole_barrier_eV": 0.2}, "definitions": {"electron_barrier_eV": "The substrate's conduction edge less the Fermi level.", "hole_barrier_eV": "The Fermi level less the substrate's valence edge.", "work_of_separation_J_per_m2": "The energy to part the interface into two relaxed slabs, with the film still strained.", "shortest_distance_across_A": "The shortest distance between an atom of the substrate and one of the film.", "interface_dipole_eV": "How far joining raises the film's levels against the substrate's, from where a common vacuum level puts them.", "standard_errors": "Rough allowances for tied endings, a field in a slab or charge in r²SCAN's bands. They aren't statistical, and leave out the method's own error."}, "search": ["the learned potential PET-MAD, with D3's dispersion, relaxed 32 placings, and has a work of separation of 2.69 J/m² for this one", "CaIn₂P₂ ends, before relaxing and in one cell of its face, in In, P at 1.2 Å, Ca at 3.0 Å", "Ru ends, before relaxing and in one cell of its face, in Ru, Ru at 2.1 Å"], "other_endings": [], "bonding": "shortest distance across 2.62 Å (Ru–In, the film's atom first); contacts within 1.17 times their covalent radii and 0.7 Å of both atoms' shortest: Ru–In 17.7 per nm² at 2.62–3.37 Å", "structure": {"cell_A": [[8.071, 0.0, 0.0], [-4.036, 6.99, 0.0], [0.0, 0.0, 50.4]], "symbols": "In P Ca P In In P Ca P In In P Ca P In In P Ca P In In P Ca P In In P Ca P In In P Ca P In In P Ca P In In P Ca P In In P Ca P In In P Ca P In In P Ca P In Ru Ru Ru Ru Ru Ru Ru Ru Ru Ru Ru Ru Ru Ru Ru Ru Ru Ru Ru Ru Ru Ru Ru Ru Ru Ru Ru Ru Ru Ru Ru Ru Ru Ru Ru Ru Ru Ru Ru Ru Ru Ru Ru Ru Ru Ru Ru Ru Ru Ru Ru Ru Ru Ru", "substrate_atoms": 60, "positions_from_the_learned_potential_A": [[2.02, 1.16, 6.97], [0.0, 2.33, 8.23], [0.0, 0.0, 9.95], [2.02, 1.16, 11.77], [0.0, 2.33, 12.95], [0.0, 2.33, 15.73], [2.02, 1.16, 16.91], [0.0, 0.0, 18.69], [0.0, 2.33, 20.48], [2.02, 1.16, 21.66], [2.02, 1.16, 24.44], [0.0, 2.33, 25.62], [4.03, 6.99, 27.43], [2.03, 1.16, 29.18], [-0.0, 2.33, 30.36], [-0.0, 4.66, 6.97], [-2.02, 5.83, 8.23], [-2.02, 3.5, 9.95], [0.0, 4.66, 11.77], [-2.02, 5.82, 12.95], [-2.02, 5.82, 15.73], [0.0, 4.66, 16.91], [-2.02, 3.49, 18.69], [-2.02, 5.82, 20.48], [0.0, 4.66, 21.66], [0.0, 4.66, 24.44], [-2.02, 5.82, 25.62], [6.05, 3.49, 27.43], [-0.0, 4.67, 29.18], [-2.02, 5.82, 30.41], [6.05, 1.16, 6.97], [4.04, 2.33, 8.23], [4.04, 0.0, 9.95], [6.05, 1.16, 11.77], [4.04, 2.33, 12.95], [4.04, 2.33, 15.73], [6.05, 1.16, 16.91], [4.04, 0.0, 18.69], [4.04, 2.33, 20.48], [6.05, 1.16, 21.66], [6.05, 1.16, 24.44], [4.04, 2.33, 25.62], [-0.0, 6.99, 27.42], [6.04, 1.15, 29.17], [4.04, 2.33, 30.41], [4.04, 4.66, 6.97], [2.02, 5.83, 8.23], [2.02, 3.5, 9.95], [4.04, 4.66, 11.77], [2.02, 5.82, 12.95], [2.02, 5.82, 15.73], [4.04, 4.66, 16.91], [2.02, 3.49, 18.69], [2.02, 5.82, 20.48], [4.04, 4.66, 21.66], [4.04, 4.66, 24.44], [2.02, 5.82, 25.62], [2.02, 3.5, 27.43], [4.03, 4.65, 29.18], [2.02, 5.82, 30.41], [4.03, 6.2, 43.43], [4.03, 4.65, 41.37], [4.03, 6.2, 39.22], [4.03, 4.64, 37.09], [4.03, 6.19, 34.92], [4.03, 4.64, 32.83], [1.34, 1.54, 43.43], [-2.69, 6.98, 41.37], [1.34, 1.54, 39.22], [-2.69, 6.96, 37.1], [1.35, 1.54, 35.0], [1.34, 0.0, 32.88], [2.69, 3.87, 43.43], [2.69, 2.32, 41.37], [2.69, 3.87, 39.22], [2.7, 2.32, 37.1], [2.69, 3.87, 34.92], [2.67, 2.3, 32.88], [-1.35, 6.2, 43.43], [-1.35, 4.65, 41.37], [-1.35, 6.2, 39.22], [-1.36, 4.65, 37.1], [-1.35, 6.2, 34.93], [-1.33, 4.63, 32.88], [4.03, 1.54, 43.43], [-0.0, 6.98, 41.37], [4.03, 1.54, 39.22], [-0.0, 6.97, 37.09], [4.03, 1.54, 34.93], [-0.0, 6.97, 32.86], [5.38, 3.87, 43.43], [5.38, 2.32, 41.37], [5.38, 3.87, 39.22], [5.37, 2.32, 37.1], [5.37, 3.87, 34.92], [5.4, 2.3, 32.88], [1.34, 6.2, 43.43], [1.34, 4.65, 41.37], [1.34, 6.2, 39.22], [1.35, 4.65, 37.1], [1.34, 6.2, 34.93], [1.32, 4.63, 32.88], [6.72, 1.54, 43.43], [2.69, 6.98, 41.37], [6.72, 1.54, 39.22], [2.69, 6.96, 37.1], [6.72, 1.54, 35.0], [6.72, 0.01, 32.88], [-0.0, 3.87, 43.43], [-0.0, 2.32, 41.37], [-0.0, 3.87, 39.22], [-0.0, 2.31, 37.12], [-0.0, 3.87, 35.0], [-0.0, 2.31, 32.97]], "relaxed_positions_A": [[2.02, 1.16, 6.97], [0.0, 2.33, 8.23], [0.0, 0.0, 9.95], [2.02, 1.16, 11.77], [0.0, 2.33, 12.95], [0.0, 2.33, 15.73], [2.02, 1.16, 16.91], [0.0, 0.0, 18.69], [0.0, 2.33, 20.48], [2.02, 1.16, 21.66], [2.02, 1.16, 24.44], [0.0, 2.33, 25.62], [4.03, 6.99, 27.42], [2.03, 1.16, 29.18], [-0.0, 2.33, 30.35], [-0.0, 4.66, 6.97], [-2.02, 5.83, 8.23], [-2.02, 3.5, 9.95], [0.0, 4.66, 11.77], [-2.02, 5.82, 12.95], [-2.02, 5.82, 15.73], [0.0, 4.66, 16.91], [-2.02, 3.49, 18.69], [-2.02, 5.82, 20.48], [0.0, 4.66, 21.66], [0.0, 4.66, 24.44], [-2.02, 5.82, 25.62], [6.05, 3.5, 27.42], [-0.01, 4.68, 29.18], [-2.03, 5.82, 30.43], [6.05, 1.16, 6.97], [4.04, 2.33, 8.23], [4.04, 0.0, 9.95], [6.05, 1.16, 11.77], [4.04, 2.33, 12.95], [4.04, 2.33, 15.73], [6.05, 1.16, 16.91], [4.04, 0.0, 18.69], [4.04, 2.33, 20.48], [6.05, 1.16, 21.66], [6.05, 1.16, 24.44], [4.04, 2.33, 25.62], [-0.0, 6.99, 27.41], [6.03, 1.16, 29.18], [4.03, 2.34, 30.43], [4.04, 4.66, 6.97], [2.02, 5.83, 8.23], [2.02, 3.5, 9.95], [4.04, 4.66, 11.77], [2.02, 5.82, 12.95], [2.02, 5.82, 15.73], [4.04, 4.66, 16.91], [2.02, 3.49, 18.69], [2.02, 5.82, 20.48], [4.04, 4.66, 21.66], [4.04, 4.66, 24.44], [2.02, 5.82, 25.62], [2.02, 3.5, 27.42], [4.02, 4.67, 29.17], [2.02, 5.82, 30.42], [4.05, 6.19, 43.45], [4.05, 4.63, 41.39], [4.05, 6.19, 39.24], [4.03, 4.65, 37.07], [4.04, 6.19, 34.93], [4.03, 4.64, 32.85], [1.36, 1.53, 43.45], [-2.68, 6.96, 41.39], [1.36, 1.53, 39.24], [-2.7, 6.97, 37.07], [1.35, 1.54, 35.0], [1.35, 0.0, 32.9], [2.71, 3.86, 43.45], [2.71, 2.3, 41.39], [2.71, 3.86, 39.24], [2.69, 2.32, 37.07], [2.69, 3.86, 34.93], [2.68, 2.3, 32.9], [-1.33, 6.19, 43.45], [-1.33, 4.63, 41.39], [-1.33, 6.19, 39.24], [-1.36, 4.65, 37.07], [-1.34, 6.2, 34.94], [-1.33, 4.64, 32.9], [4.05, 1.53, 43.45], [0.02, 6.96, 41.39], [4.05, 1.53, 39.24], [-0.01, 6.98, 37.06], [4.04, 1.53, 34.94], [-0.0, 6.97, 32.88], [5.4, 3.86, 43.45], [5.4, 2.3, 41.39], [5.4, 3.86, 39.24], [5.36, 2.32, 37.07], [5.38, 3.86, 34.93], [5.39, 2.3, 32.9], [1.36, 6.19, 43.45], [1.36, 4.63, 41.39], [1.36, 6.19, 39.24], [1.34, 4.65, 37.07], [1.35, 6.19, 34.93], [1.32, 4.64, 32.89], [6.74, 1.53, 43.45], [2.71, 6.96, 41.39], [6.74, 1.53, 39.24], [2.68, 6.97, 37.07], [6.73, 1.53, 34.99], [6.72, 0.0, 32.89], [0.02, 3.86, 43.45], [0.02, 2.3, 41.39], [0.02, 3.86, 39.24], [-0.01, 2.32, 37.09], [0.0, 3.86, 34.99], [-0.0, 2.31, 32.97]], "largest_force_eV_per_A": 0.027}, "notes_on_the_results": {"warnings": ["Alone, the slab of CaIn₂P₂ has states deep in its gap, as a face that isn't fully reconstructed does. Its bare levels, the dipole and the work may therefore be far from a real surface's.", "The Fermi level has reached r²SCAN's own valence band, whose carriers hold it back, so the barriers are less sure. The edges are read just behind the relaxed atoms.", "A negative barrier's size isn't reliable, since the edges were corrected after the charge had settled, and the k-mesh misses the band's extremum. It means that there is little or no barrier, and that the other is about the gap."]}, "run_times": ["structure search with the learned potential PET-MAD and D3 (114 atoms): 121 s on 16 vCPUs (Intel Xeon).", "r²SCAN+rVV10 potentials and edges of a bulk crystal in our DFT code (10 atoms): 14 s on 16 vCPUs (Intel Xeon).", "HSE06 band edges of a bulk crystal in our DFT code (10 atoms): 13 s on 16 vCPUs (Intel Xeon).", "r²SCAN+rVV10 relaxation of a slab in our DFT code, 3 runs (54 to 114 atoms): 21 to 210 s each on 16 vCPUs (AMD EPYC, Intel Xeon).", "r²SCAN+rVV10 single point of a slab in our DFT code (114 atoms): 234 s on 60 vCPUs (AMD EPYC).", "r²SCAN+rVV10 single point of a slab in our DFT code, 2 runs (54 to 60 atoms): 67 to 107 s each on 16 vCPUs (AMD EPYC)."]}